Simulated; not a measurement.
{"title": "Ordered monolayers of R–COOH (R = biphenyl-4-yl) on bare Pt(111)", "method": "Plane-wave PAW DFT in VASP 6.6.1, at 0 K with no vibrations. rev-vdW-DF2 relaxed the structures, and r²SCAN+rVV10, optB88-vdW and BEEF-vdW are single points on those. The three vdW-DFs use VASP's recommended PAW datasets at 500 eV, and r²SCAN+rVV10 harder ones at 600 eV. The single points have real-space projectors, a dipole correction and on a metal a finer mesh of k-points than the relaxations. Smearing is Gaussian, of 0.15 eV on a metal and otherwise 0.03, and energies are extrapolated to none. At each density, rigid molecules with extended chains were packed from random starts, the learned potential PET-MAD-S with D3 relaxed and varied the best of those, and DFT relaxed the lowest few. The free molecule is the lowest of up to four conformers, with its chain extended.", "known_errors": "This kind of calculation missed our marks against measured monolayers, each of which was compared at its measured density, or else at the one with the lowest energy per molecule. For 33 layers the change of work function was off by 0.5 to 0.6 eV (69 to 87%, by the functional), mostly too negative, which is about as poor as guessing one value. Only 8 of those were measured from a clean face, and there rev-vdW-DF2 was off by 0.4 eV (56%). The tilts of 22 were off by 23° (109%), mostly too large. The thicknesses of 13 were off by 18%, and the densities of 18 by 19%, both mostly too small. The energies are unchecked. A second, harder search of 55 random layers found a packing over 0.1 eV lower for 3 of them, by up to 0.3 eV (16%). It moved their changes of work function, which depend strongly on the packing, by about 0.14 eV (12%) on average, and by up to 1.6 eV. Finer k-points moved 16 layers' energies by at most 0.02 eV (0.3% on average). The layer is a perfect crystal with at most three molecules in its cell, on a flat face. So small a cell can space the heads unevenly, which overstates a layer's crowding. A real layer has disordered chains, domains and pinholes, and may rebuild the face, as thiolates do on Cu, Ag and Au by binding adatoms. The search started from the stated form of the head, with acidic protons free to move, so another form may be lower. No barrier to forming the layer, or to its falling apart, was calculated. The energies leave out the entropy that a gas loses on binding, and any solvent, so they don't by themselves say which density forms. ", "face": {"name": "bare Pt(111)", "made": "The slab was cut from the bulk crystal, with 4 atomic layers. The lowest 2 are held at the bulk's places. It keeps the lattice constants of r²SCAN+rVV10, and was relaxed again in each layer's own cell."}, "molecule": {"formula": "C₁₃H₁₀O₂", "smiles": "OC(=O)c1ccc(cc1)c1ccccc1", "R": "biphenyl-4-yl"}, "equation": "R–COOH → RCOO* + ½ H₂", "notation": "* marks what is on the face, and a negative energy is downhill from the clean face and the gas. A tilt is from the face's normal, and the thickness runs from the clean face's highest atom to each molecule's highest, both other than H, and is averaged over the cell's molecules. The change of work function is that of the vacuum level over the face, against that under the slab.", "layers": [{"molecules_per_nm²": 5.0, "area_per_molecule_Å²": 20.0, "molecules_in_the_cell": 2, "k_points": "6×8", "energy_of_the_equation_per_molecule_eV": {"rev-vdW-DF2": -0.89, "r²SCAN+rVV10": -1.11, "optB88-vdW": -1.24, "BEEF-vdW": -0.22}, "energy_per_area_in_rev-vdW-DF2_eV_per_nm²": -4.5, "change_of_work_function_eV": {"rev-vdW-DF2": -2.41, "r²SCAN+rVV10": -2.43, "optB88-vdW": -2.38, "BEEF-vdW": -2.26}, "work_function_of_the_clean_slab_eV": {"rev-vdW-DF2": 5.99, "r²SCAN+rVV10": 5.84, "optB88-vdW": 6.0, "BEEF-vdW": 5.92}, "tilt_of_each_tail_degrees": [5, 8], "thickness_Å": 11.2, "each_molecule's_bonds_to_the_face_Å": ["O–Pt 2.08, O–Pt 2.12", "O–Pt 2.12, O–Pt 2.15"], "packings_relaxed_with_the_potential": 80, "DFT's_other_packings_above_it_eV_per_molecule": [0.03, 0.1]}, {"molecules_per_nm²": 4.28, "area_per_molecule_Å²": 23.4, "molecules_in_the_cell": 2, "k_points": "7×7", "energy_of_the_equation_per_molecule_eV": {"rev-vdW-DF2": -0.89, "r²SCAN+rVV10": -1.06, "optB88-vdW": -1.19, "BEEF-vdW": -0.38}, "energy_per_area_in_rev-vdW-DF2_eV_per_nm²": -3.8, "change_of_work_function_eV": {"rev-vdW-DF2": -2.34, "r²SCAN+rVV10": -2.35, "optB88-vdW": -2.26, "BEEF-vdW": -2.17}, "work_function_of_the_clean_slab_eV": {"rev-vdW-DF2": 5.98, "r²SCAN+rVV10": 5.83, "optB88-vdW": 5.98, "BEEF-vdW": 5.92}, "tilt_of_each_tail_degrees": [5, 5], "thickness_Å": 11.3, "each_molecule's_bonds_to_the_face_Å": ["O–Pt 2.13, O–Pt 2.13", "O–Pt 2.09, O–Pt 2.11"], "packings_relaxed_with_the_potential": 80, "DFT's_other_packings_above_it_eV_per_molecule": [0.01, 0.05]}, {"molecules_per_nm²": 3.75, "area_per_molecule_Å²": 26.7, "molecules_in_the_cell": 1, "k_points": "8×9", "energy_of_the_equation_per_molecule_eV": {"rev-vdW-DF2": -0.78, "r²SCAN+rVV10": -0.96, "optB88-vdW": -1.09, "BEEF-vdW": -0.37}, "energy_per_area_in_rev-vdW-DF2_eV_per_nm²": -2.9, "change_of_work_function_eV": {"rev-vdW-DF2": -1.98, "r²SCAN+rVV10": -1.99, "optB88-vdW": -1.94, "BEEF-vdW": -1.82}, "work_function_of_the_clean_slab_eV": {"rev-vdW-DF2": 5.99, "r²SCAN+rVV10": 5.85, "optB88-vdW": 6.0, "BEEF-vdW": 5.92}, "tilt_of_each_tail_degrees": [30], "thickness_Å": 10.2, "each_molecule's_bonds_to_the_face_Å": ["O–Pt 2.11, O–Pt 2.11"], "packings_relaxed_with_the_potential": 77, "DFT's_other_packings_above_it_eV_per_molecule": [0.06, 0.06]}], "between_the_densities": {"molecules_per_nm²_with_the_lowest_energy_per_molecule": {"rev-vdW-DF2": 5.0, "r²SCAN+rVV10": 5.0, "optB88-vdW": 5.0, "BEEF-vdW": 4.28}, "one_density_is_within_0.05_eV_of_the_lowest_in_every_method": false, "energy_of_each_added_molecule_eV": {"from 3.75 to 4.28 per nm²": {"rev-vdW-DF2": -1.6, "r²SCAN+rVV10": -1.8, "optB88-vdW": -1.8, "BEEF-vdW": -0.5}, "from 4.28 to 5.00 per nm²": {"rev-vdW-DF2": -0.9, "r²SCAN+rVV10": -1.4, "optB88-vdW": -1.5, "BEEF-vdW": 0.8}}, "note": "An added molecule's energy is a small difference between two layers, which magnifies their errors several times."}, "structure_of_one_layer": {"molecules_per_nm²": 4.28, "cell_Å": [[-5.551, -4.807, 0.0], [1.388, -7.211, 0.0], [0.0, 0.0, 36.0]], "atoms_Å": ["Pt 0.00 -3.21 1.00 held", "Pt -4.16 -8.81 3.27 held", "Pt -2.78 -9.64 5.56", "Pt -2.77 -3.21 7.89", "Pt 0.00 -8.01 1.00 held", "Pt 0.00 -1.60 3.27 held", "Pt -4.16 -7.18 5.55", "Pt -2.77 -8.03 7.81", "Pt -4.16 -5.61 1.00 held", "Pt -2.78 -6.41 3.27 held", "Pt -1.38 -7.22 5.52", "Pt 0.01 -8.06 7.81", "Pt -4.16 -10.42 1.00 held", "Pt -4.16 -4.01 3.27 held", "Pt -2.74 -4.83 5.59", "Pt -1.37 -5.66 7.86", "Pt -2.78 -3.21 1.00 held", "Pt -1.39 -4.01 3.27 held", "Pt 0.02 -4.81 5.52", "Pt -4.18 -10.41 7.87", "Pt -2.78 -8.01 1.00 held", "Pt -1.39 -8.81 3.27 held", "Pt -1.41 -2.42 5.54", "Pt 0.00 -3.20 7.80", "Pt -1.39 -5.61 1.00 held", "Pt 0.00 -6.41 3.27 held", "Pt 0.02 0.00 5.57", "Pt -4.16 -5.64 7.91", "O -1.13 -5.81 9.97", "C -0.01 -5.59 10.54", "O 1.13 -5.42 9.98", "C -0.03 -5.52 12.02", "C -0.89 -6.36 12.75", "C -0.92 -6.29 14.14", "C -0.14 -5.34 14.83", "C 0.70 -4.49 14.08", "C 0.77 -4.59 12.69", "C -0.22 -5.23 16.30", "C -0.27 -6.37 17.11", "C -0.35 -6.26 18.49", "C -0.38 -5.00 19.10", "C -0.33 -3.85 18.30", "C -0.25 -3.97 16.92", "H -1.53 -7.07 12.21", "H -1.60 -6.94 14.70", "H 1.32 -3.76 14.60", "H 1.45 -3.95 12.12", "H -0.22 -7.36 16.64", "H -0.36 -7.16 19.11", "H -0.45 -4.92 20.18", "H -0.38 -2.86 18.76", "H -0.23 -3.06 16.30", "O -2.87 -3.42 9.98", "C -3.48 -4.39 10.56", "O -4.06 -5.39 10.01", "C -3.51 -4.33 12.04", "C -4.29 -5.24 12.77", "C -4.34 -5.15 14.16", "C -3.62 -4.16 14.85", "C -2.84 -3.26 14.10", "C -2.78 -3.34 12.72", "C -3.70 -4.06 16.32", "C -3.74 -5.21 17.13", "C -3.81 -5.10 18.52", "C -3.86 -3.84 19.13", "C -3.82 -2.69 18.34", "C -3.74 -2.80 16.95", "H -4.87 -6.00 12.23", "H -4.99 -5.84 14.72", "H -2.25 -2.51 14.62", "H -2.17 -2.65 12.14", "H -3.68 -6.19 16.66", "H -3.82 -6.01 19.13", "H -3.93 -3.76 20.21", "H -3.88 -1.70 18.80", "H -3.74 -1.89 16.34"]}, "run_times": ["rev-vdW-DF2 relaxation of a molecule in VASP, with the learned potential PET-MAD-S choosing the steps, 2 runs (25 atoms): 323 to 347 s each on 32 vCPUs (AMD EPYC).", "single points of a molecule in VASP, in rev-vdW-DF2, optB88-vdW, BEEF-vdW (25 atoms): 504 s on 32 vCPUs (AMD EPYC).", "single points of a molecule in VASP, in r²SCAN+rVV10 (25 atoms): 459 s on 32 vCPUs (AMD EPYC).", "rev-vdW-DF2 relaxation of a molecule in VASP, with the learned potential PET-MAD-S choosing the steps (2 atoms): 160 s on 8 vCPUs (AMD EPYC).", "single points of a molecule in VASP, in rev-vdW-DF2, optB88-vdW, BEEF-vdW (2 atoms): 206 s on 8 vCPUs (AMD EPYC).", "single points of a molecule in VASP, in r²SCAN+rVV10 (2 atoms): 183 s on 8 vCPUs (AMD EPYC).", "search over packings with the learned potential PET-MAD-S and D3, 2 runs (72 to 76 atoms): 388 to 423 s each on 32 vCPUs (AMD EPYC, Intel Xeon).", "rev-vdW-DF2 relaxation in VASP, with the learned potential PET-MAD-S choosing the steps, 6 runs (72 to 76 atoms): 1,692 to 3,345 s each on 32 vCPUs (AMD EPYC, Intel Xeon).", "rev-vdW-DF2 relaxation in VASP, with the learned potential PET-MAD-S choosing the steps, 12 runs (16 to 40 atoms): 490 to 3,145 s each on 16 vCPUs (AMD EPYC, Intel Xeon).", "single points in VASP, in rev-vdW-DF2, optB88-vdW, BEEF-vdW, 4 runs (72 to 76 atoms): 1,693 to 6,752 s each on 32 vCPUs (AMD EPYC).", "single points in VASP, in rev-vdW-DF2, optB88-vdW, BEEF-vdW, 8 runs (16 to 40 atoms): 1,462 to 5,466 s each on 16 vCPUs (AMD EPYC, Intel Xeon).", "single points in VASP, in r²SCAN+rVV10, 6 runs (16 to 76 atoms): 1,863 to 10,150 s each on 32 vCPUs (AMD EPYC, Intel Xeon).", "single points in VASP, in rev-vdW-DF2, with spin, 2 runs (72 to 76 atoms): 863 to 1,425 s each on 32 vCPUs (AMD EPYC).", "search over packings with the learned potential PET-MAD-S and D3 (40 atoms): 274 s on 16 vCPUs (AMD EPYC).", "single points in VASP, in rev-vdW-DF2, with spin (40 atoms): 716 s on 16 vCPUs (AMD EPYC)."]}